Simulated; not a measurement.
{"formula": "Ti4VGa3", "space_group": "I4/mcm", "property": "orbital make-up of the electronic states", "method": {"name": "r²SCAN, with Löwdin's projections of the states", "program": "our DFT code", "known_error": "In our tests on 61 crystals, our DFT code and VASP agreed within 0.05 eV on a centre and 1 point on a share nine times in ten, but another choice of orbitals often changes a share by 10 to 60% of itself, and typically moves a centre by 0.1 eV, or by 0.3 for an early metal's d and 0.7 for a metal's p."}, "notes": ["Our DFT code projects the states on free atoms' orbitals, made orthogonal by Löwdin's method, and our own script averages over energy, so counts and shares are approximate.", "A shell's centre is the mean energy of the middle 80% of its filled states, over all its element's atoms, and its marks are the means around their 10% and 90% points. Its count includes its share of the bonds, so a formally empty shell has one too.", "Energies are from the Fermi level, and states are counted down to −17 eV. A shell may have gaps between its marks, so its centre is a mean and needn't be a level. Weight in a distant band can pull a mark far out, and the centre too.", "Densities of states are of both spins, and are converged to about 5%, except beside narrow peaks and in dips. Those at the Fermi level are averaged over about 0.1 eV, so beside a steep edge they take in its tail.", "The rest of the states lies in shells that aren't named, such as most elements' outer s, or in no orbital, as between the atoms. Most metals' empty p shells aren't projected on, so their neighbours' counts and shares take in part of that weight.", "The remaining notes are on the crystal's structure and ground state.", "r²SCAN can give a metal moments that are too large, or that the real one lacks, and can choose the wrong order."], "caution": "The crystal's structure or ground state is in some doubt; see the notes after the results.", "values": {"filled_shells": {"Ti 3d": {"electrons_per_atom": 2.9, "centre_eV": -1.35, "lower_mark_eV": -4.1, "upper_mark_eV": -0.3}, "V 3d": {"electrons_per_atom": 3.9, "centre_eV": -1.33, "lower_mark_eV": -3.2, "upper_mark_eV": -0.4}, "Ga 4s": {"electrons_per_atom": 1.2, "centre_eV": -6.72, "lower_mark_eV": -8.6, "upper_mark_eV": -3.3}, "Ga 4p": {"electrons_per_atom": 2.7, "centre_eV": -2.36, "lower_mark_eV": -5.4, "upper_mark_eV": -0.8}}, "states_at_the_fermi_level_per_eV_per_atom": 0.44, "mean_states_per_eV_per_atom_in_ranges_from_the_fermi_level": {"−1.5 to 0 eV": 1.07, "−0.3 to 0 eV": 0.66, "0 to 0.3 eV": 0.49, "0 to 1.5 eV": 0.81}, "shares_at_the_fermi_level_percent": {"Ti 3d": 68, "V 3d": 15, "Ga 4p": 11, "Ga 4s": 1, "the rest": 6}, "states_at_the_fermi_level_per_eV_per_atom_of_its_element": {"Ti 3d": 0.6, "V 3d": 0.51, "Ga 4s": 0.007, "Ga 4p": 0.13}}, "structure": {"cell": {"a": 10.052, "c": 5.006}, "sites": [["Ti", "16k", 0.0801, 0.2256, 0], ["V", "4b", 0, 0.5, 0.25], ["Ga", "4a", 0, 0, 0.25], ["Ga", "8h", 0.1602, 0.6602, 0]], "relaxed_in": "r²SCAN", "starting_structure": "a guess, made by putting other elements into another crystal's structure, and relaxing or resizing it with learned potentials"}, "ground_state": {"method": "r²SCAN", "program": "our DFT code", "energy_above_hull_meV_per_atom": 0, "magnetic_order": "ferrimagnetic"}, "notes_on_the_results": {"notes": ["Within 1.5 eV of the Fermi level the density of states, per eV and atom and averaged over about 0.1 eV, is highest (1.60) at −0.90 eV. It stays above half of that from −1.78 to −0.33 eV, which reaches beyond those 1.5 eV. Within 1.5 eV of the Fermi level it is lowest (0.37) at +0.10 eV.", "The remaining notes are on the crystal's structure and ground state.", "In its magnetic order, a distortion shifts atoms by up to 0.03 Å, which is averaged out in the structure that is given."]}, "run_times": {"this_property": ["Our DFT code, r²SCAN single point with density of states (16 atoms, 8×8×8 k-mesh, 15×15×15 k-mesh for the density of states, spin-polarised): 2.8 min on 16 vCPUs (AMD EPYC)."]}}